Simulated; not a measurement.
{"what": "One Ar atom of 25 eV hits fluorinated monoclinic HfO₂(-111), with 18.3 F per nm², after 4.6 exchanges per nm² of O for 2 F, along the normal, as an ion from a plasma would", "aimed_at": "point 1 of an evenly scattered sequence", "series": "Other records change one of the energy, the projectile, the angle, the aim and the surface.", "method": "Born–Oppenheimer dynamics on r²SCAN forces from plane-wave PAW DFT in VASP, at a cutoff of 400 eV, with the PAW files F_GW_new, Hf_sv_GW, O_GW_new and Ar_GW, the Γ point, Gaussian smearing of 0.08 eV and no dipole correction. Our script moved the atoms by velocity Verlet, with a varying time step. The slab was relaxed in r²SCAN, to forces of 0.04 eV/Å, and starts at rest, with no thermal or zero-point motion. The Ar arrives as a neutral atom with 25 eV far from the surface, and stands for an ion that has been neutralised on its way in. The atoms at the slab's back are on weak springs, with friction and a mass of at least 16 daltons, so that they take up the shock as a deep solid would. Atoms over 4.6 Å to the side of the first contact have a weaker friction, which takes up what would have spread sideways, unless the projectile has touched them or they're off their sites. Spin-polarised states are tried as atoms come loose. They're also tried every 70 steps while a bond is broken. If a trial's state is lower, and the atom or group that gains the moment is loose, that gets the difference back as motion, having been pulled back by too high a state. Otherwise the difference is lost. Whatever comes clear of the slab is taken out of the cell, and its energy is corrected for the rest of its way by calculating it and the slab apart. The run ends 60 fs after the last atom had 1 eV or was on its way out, or at a limit of time or steps. It goes on for up to 510 fs after the hardest collision while a halogen, or a projectile heavier than He, is driven in and most of the energy is potential, since it may then rebound. If a bond has changed, an atom other than H is over 2 Å from its place, or the slab has gained or lost an atom, it's then relaxed with its back held, which is a sudden quench.", "surface": "The slab was cut from the bulk crystal, with 3 trilayers, of which the lowest is held. Some of the top layer's O were each exchanged for two F, at places that were sought with the learned potential PET-MAD and ranked in r²SCAN+rVV10. That layer is an oxyfluoride, with about a quarter of the F below the surface. Its back has the same ending, which is held too. The modified layer is the lowest of 18,042 structures that a search on learned potentials tried, of which r²SCAN+rVV10 in our DFT code relaxed and ranked the best. It needn't be the form that a plasma leaves. The cell is Hf₃₆O₄₂F₆₀, over 131 Å², and 13.2 Å thick. Here only 45 atoms count as its back, and the rest are free. Before the impact, as judged by distance, 60 of the cell's 60 F atoms are already bonded to the host.", "known_errors": "This is one trajectory, and no yield or mean. The first collision changes smoothly with the aim and the energy, but what leaves and what damage stays can change wholly with a shift of a few tenths of an Å, as a real surface's vibrations would bring. The surface is undamaged, where one under a plasma is soon disordered. The electrons stay in their ground state, so an ion's neutralisation energy and any heating of the electrons are left out. Along the part of its path that lies no more than 1 Å outside the slab, Lindhard and Scharff's formula puts the projectile's loss to them at 3.6 eV (15% of its energy), which is only a rough guide for so slow an atom, and ignores the slab's gap, which should lessen it. The usual cells' sizes and frictions were tested with the learned potential NEP89 and a ZBL repulsion, on 780 impacts of Ar at 25 to 75 eV on 13 surfaces, against cells of about 800 to 1,500 atoms, which for the amorphous ones were wider but no deeper. The projectile's fate was the same in 97%, and the energy that it kept differed by a mean 0.4% of the impact's. Where either cell lost an atom off its top, both lost as many in about 70%. The counts of broken bonds differed by 28% of their mean. This sort of impact hasn't been checked against measurements.", "doubts": ["Some of these results are doubtful; see the notes after them."], "depths": "Depths count down from the host's top, which is the highest atom of its own elements in the slab at rest, outside any loose molecule, and are negative above that. Bonds are judged by distance.", "first_atoms_near_the_line_of_flight_in_r²SCAN": [{"atom": "F", "depth_Å": 2.14, "off_the_line_by_Å": 0.85, "bonded_to": "2 Hf", "its_shortest_bond_Å": 2.04, "Bader_charge_e": -0.71}, {"atom": "Hf", "depth_Å": 2.92, "off_the_line_by_Å": 1.61, "bonded_to": "2 O and 6 F", "its_shortest_bond_Å": 2.1, "Bader_charge_e": 2.83}, {"atom": "F", "depth_Å": 3.08, "off_the_line_by_Å": 1.74, "bonded_to": "2 Hf", "its_shortest_bond_Å": 2.1, "Bader_charge_e": -0.73}, {"atom": "Hf", "depth_Å": 3.68, "off_the_line_by_Å": 1.91, "bonded_to": "3 O and 5 F", "its_shortest_bond_Å": 2.04, "Bader_charge_e": 2.77}], "outcome_in_r²SCAN": "The Ar is reflected, and keeps 1.97 eV (7.9% of its energy). Nothing else leaves within 343 fs. No bond is left broken or new.", "the_trajectory_in_r²SCAN": {"fs": 343, "steps": 143, "the_projectile's_greatest_depth_Å": 2.45, "its_closest_approaches_Å": {"F": 1.67, "Hf": 2.16, "O": 2.77}, "what_came_clear": [{"what": "Ar", "through": "the top", "clear_after_fs": 230, "kinetic_energy_far_away_eV": 1.97, "degrees_from_the_normal": 22, "turned_by_degrees": 158, "cost_of_the_rest_of_its_way_when_taken_out_eV": 0.04}], "greatest_kinetic_energy_of_one_of_the_slab's_atoms_eV": {"O": {"in_the_trajectory": 1.42, "from_a_head-on_collision_of_two_free_atoms": 20.42}, "Hf": {"in_the_trajectory": 0.91, "from_a_head-on_collision_of_two_free_atoms": 14.94}, "F": {"in_the_trajectory": 7.95, "from_a_head-on_collision_of_two_free_atoms": 21.84}}, "where_the_energy_is_at_the_end_eV": {"the_motion_of_all_that_left": 1.97, "the_motion_of_all_that_stayed": 7.08, "potential_energy": 9.34, "taken_up_by_friction": 7.16, "lost_by_the_total's_error": -0.56}, "some_steps": {"columns": ["fs", "the projectile's depth, Å", "its kinetic energy, eV", "its nearest atom, Å", "the slab's kinetic energy, eV", "the potential energy, eV"], "rows": [[1.2, -2.51, 25.02, "F 3.56", 0.0, -0.03], [7.1, -1.86, 25.03, "F 3.39", 0.0, -0.04], [13.0, -1.21, 25.01, "F 3.05", 0.0, -0.03], [18.9, -0.56, 24.82, "F 2.63", 0.0, 0.16], [24.8, 0.08, 23.72, "F 2.23", 0.04, 1.2], [30.9, 0.7, 18.97, "F 1.76", 0.84, 5.16], [34.7, 1.04, 14.21, "F 1.67", 3.56, 7.22], [39.0, 1.35, 10.96, "F 1.83", 6.78, 7.23], [62.5, 2.26, 4.41, "F 2.16", 9.41, 11.24], [110.1, 2.35, 1.92, "F 2.12", 7.4, 15.38], [181.9, 0.66, 1.94, "F 2.78", 8.9, 11.92], [223.9, -0.55, 2.01, "F 3.51", 9.27, 10.3], [264.6, null, null, null, 8.45, 10.1], [306.6, null, null, null, 9.52, 7.83]]}}, "the_hardest_collision": {"about": "The step with the greatest force on the projectile, before anything had left. Its potential energy counts from the slab at rest and the projectile far away, and is a single point in each method on r²SCAN's structures.", "fs": 34.7, "depth_Å": 1.04, "nearest_atom": "F", "distance_Å": 1.67, "r²SCAN_force_eV_per_Å": 21.6, "the_projectile's_kinetic_energy_eV": 14.21, "potential_energy_eV": {"r²SCAN": 7.21, "r²SCAN+rVV10": 7.03, "PBEsol": 6.79, "RPBE": 7.9}, "the_methods'_spread": "1.11 eV, which is 4% of the impact's energy"}, "starting_structure": {"about": "36 atoms at and beneath the first contact, relaxed in r²SCAN. All places are in Cartesian Å, with x and y from the aim, and z from the host's top. The line of flight crosses x = y = 0 at z = 3.29.", "cell": [[11.87, 0.0, 0.0], [-4.945, 11.033, 0.0], [0.0, 0.0, 27.2]], "r²SCAN_gap_on_these_k-points_eV": 5.08, "atoms": ["F 1.69 2.86 1.24", "F -4.38 -0.26 1.05", "F -1.05 3.85 1.01", "F 4.63 -0.44 1.01", "Hf 0.52 3.63 0.00", "F -0.44 2.08 -0.97", "F 4.84 -2.06 -1.32", "F 1.98 3.07 -1.50", "F 0.00 4.99 -1.56", "F -4.21 -1.08 -1.58", "F 1.31 -4.53 -1.62", "F -2.76 1.01 -1.92", "F 0.79 0.32 -2.14", "F 1.90 -2.05 -2.23", "F 3.59 -0.25 -2.54", "F -1.81 3.24 -2.68", "F -2.30 -4.11 -2.81", "Hf -0.89 1.35 -2.92", "F -1.61 -0.65 -3.08", "Hf 4.89 1.12 -3.28", "Hf 1.78 -3.87 -3.31", "Hf -3.66 -0.28 -3.40", "Hf 2.50 3.57 -3.44", "F 0.53 2.79 -3.47", "F -0.11 -4.64 -3.66", "Hf 1.84 -0.50 -3.68", "O 2.88 1.50 -4.04", "O -3.50 -2.18 -4.13", "F 0.69 -2.13 -4.20", "O -2.51 1.46 -4.32", "F 3.11 -2.30 -4.33", "O 0.23 0.49 -4.54", "F -1.33 -3.09 -5.39", "O 2.30 -0.38 -5.81", "O -1.71 -0.52 -6.38", "Hf 0.24 0.10 -6.58"]}, "notes_on_the_results": {"doubts": ["The total energy rose by up to 0.56 eV (2% of the impact's energy)."]}, "run_times": ["r²SCAN relaxation in VASP (138 atoms): 2,755 s on 32 vCPUs (Intel Xeon).", "single points of a free atom or molecule in VASP, in several spin states (r²SCAN) (1 atoms): 32 s on 16 vCPUs (AMD EPYC).", "a leg of a r²SCAN trajectory in VASP, 3 runs (139 atoms): 3,071 to 7,435 s each on 32 vCPUs (AMD EPYC, Intel Xeon).", "single points in VASP (r²SCAN, r²SCAN+rVV10, PBEsol, RPBE), 2 runs (138 to 139 atoms): 495 to 550 s each on 32 vCPUs (AMD EPYC, Intel Xeon).", "single points of a free atom or molecule in VASP, in several spin states (r²SCAN, r²SCAN+rVV10, PBEsol, RPBE) (1 atoms): 54 s on 16 vCPUs (AMD EPYC).", "r²SCAN single point in VASP, with Bader's charges by critic2 (138 atoms): 409 s on 32 vCPUs (AMD EPYC)."]}